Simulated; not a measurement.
{"property": "how strain changes a point defect's energies", "host": "wurtzite GaN", "formula": "GaN", "defect": "F on a site of N paired with Sn on a site of Ga", "symbol": "F_N–Sn_Ga", "method": "Plane-wave PAW DFT, in a supercell of 156 sites with one k-point away from Γ, Gaussian smearing of 0.01 eV and no symmetry, at 0 K and without vibrations, dispersion or spin–orbit coupling. Each charge starts from its own lowest site, structure and spin, which a search of many sites, rebonded shapes and random moves had found in r²SCAN and HSE06, without strain and with an older build. HSE06 relaxed the atoms to 0.005 eV/Å without strain, and to 0.01 at each strain of the series. DD-r²SCAN and r²SCAN each moved the atoms again, without strain. Each method has its own lattice and elastic constants, and its cutoff's middle is 510 eV in HSE06, 570 eV in DD-r²SCAN and 570 eV in r²SCAN. DD-r²SCAN is a dielectric-dependent global hybrid on r²SCAN, whose 18.4% of exact exchange is the inverse of r²SCAN's optical permittivity. G₀W₀ gives only the slope of the host's gap, on r²SCAN's orbitals and lattice and among 6×6×2 k-points, and warned that its gap or screening isn't converged. Each relaxed cell was searched for lower electronic states. A strained one starts from the unstrained structure and magnetic order, so another form may come lower under strain. Dipoles come from the stress less the perfect supercell's, averaged over the defect's own symmetry. Charged formation energies have Kumagai and Oba's correction, with r²SCAN's static permittivity and its slope in the strain. Their dipoles take the band edge's own slope, in place of the program's estimated offset.", "known_error": "Against measurements, and as a share of their mean size, HSE06 missed the volumes of 12 dopants in Si, Ge, GaAs and diamond by 20% on average, the pressure shifts of 16 levels in Si, Ge, GaAs and InP by 19%, and the traceless dipoles of 6 defects in Si and diamond by 26%, with every clear sign right. Most of those levels' shifts are largely the band's own. No other host was checked, and so no oxide or nitride.", "definitions": "Strain and stress are positive in tension. The conventional cell's a lies along x and its b in the plane of x and y, and tensors are listed as xx, yy, zz, yz, xz and xy. The elastic dipole is minus the formation energy's slope in the strain, with the atoms' chemical potentials fixed. The relaxation volume is that energy's slope in the pressure, where 1 Å³ is 6.24 meV/GPa. It's the crystal's change of volume at a fixed number of sites. An atom's listed neighbours are only its nearest, and may leave out bonds that are over about a tenth longer. A charged defect's values depend on where its electrons go, and have the Fermi level tied to the valence band's top unless they name the conduction band. Where a strain splits either edge, dipoles and slopes take its mean, while the series takes the highest valence state and the lowest conduction one. Under biaxial strain the crystal is a film on the named plane with a free face, and under uniaxial stress a bar along the named direction with free sides, both by linear elasticity. Slopes are for the printed orientation under each equivalent plane or direction. The series takes at each sign the one that lowers the energy most, as if the defect could turn. Each charge is oriented and turned by itself, so the difference of two charges' printed slopes needn't be a level's. The values hold only for the printed form and its copies under the host's symmetry. Any form on an unlike site or along an unlike bond (basal instead of along c, or the reverse) wasn't strained, though it can lie close in energy and have slopes of the other sign.", "notes": ["At the charge +3: In the search this pair lay above its separated parts at every Fermi level, so it isn't bound, and would last only while they can't move."], "host_crystal": {"space_group": "P6_3mc", "a_b_c_Å": {"HSE06": [3.185, 3.185, 5.178], "DD-r²SCAN": [3.171, 3.171, 5.157], "r²SCAN": [3.184, 3.184, 5.184]}, "volume_per_atom_Å3": {"HSE06": 11.37, "DD-r²SCAN": 11.23, "r²SCAN": 11.38}, "bulk_modulus_GPa": {"HSE06": 199, "DD-r²SCAN": 209, "r²SCAN": 196}, "elastic_constants_in_HSE06_GPa": {"C11": 368, "C12": 134, "C13": 96, "C33": 402, "C44": 101, "C66": 117}, "band_gap_eV": {"HSE06": 3.22, "DD-r²SCAN": 3.81, "r²SCAN": 2.37}, "gap_under_pressure_meV_per_GPa": {"HSE06": 38.6, "DD-r²SCAN": 37.6, "r²SCAN": 35.7, "G₀W₀": 46.2}, "dipole_to_add_per_unit_charge_for_the_conduction_band_in_HSE06_eV": [5.9, 5.9, 11.2, 0.0, 0.0, 0.0]}, "states": [{"charge": 3, "net_spin_μB": 0, "structure_in_HSE06": {"point_group_within_0.1_Å": "3m", "in_words": "One Sn has 3 N at 1.99 Å and 1 F at 2.21 Å, and lies 0.30 Å from a site of Ga, which in the perfect crystal has 4 neighbours at a mean 1.95 Å. One F has 1 Sn at 2.21 Å and 3 Ga at 2.28 Å, and lies on a site of N, which in the perfect crystal has 4 neighbours at a mean 1.95 Å. The host's other largest moves are Ga by 0.32 Å, Ga by 0.32 Å and Ga by 0.32 Å.", "nearest_atoms_Å": ["Sn 0.00 0.00 -1.10", "F 0.00 0.00 1.11", "N 1.70 0.98 -1.46", "N 0.00 -1.96 -1.46", "N -1.70 0.98 -1.46", "Ga 1.85 1.07 1.89", "Ga 0.00 -2.14 1.89", "Ga -1.85 1.07 1.89"]}, "Bader_charges_and_volumes_in_HSE06": "Sn +2.12 e and 13.0 Å³; F -0.84 e and 12.7 Å³; the perfect host's Ga +1.69 e and 9.1 Å³; the perfect host's N -1.69 e and 13.7 Å³", "elastic_dipole_eV": {"HSE06": [22.9, 22.9, 9.2, 0.0, 0.0, 0.0], "DD-r²SCAN": [23.4, 23.4, 9.2, 0.0, 0.0, 0.0], "r²SCAN": [23.7, 23.7, 9.7, 0.0, 0.0, 0.0]}, "relaxation_volume_Å3": {"HSE06": 14.7, "DD-r²SCAN": 14.3, "r²SCAN": 15.5}, "relaxation_volume_with_the_Fermi_level_at_the_conduction_band_Å3": {"HSE06": 33.3, "DD-r²SCAN": 32.4, "r²SCAN": 32.6}, "slopes_of_the_formation_energy": {"meV_per_%_of_biaxial_strain": {"(0 0 1)": {"HSE06": -413, "DD-r²SCAN": -423, "r²SCAN": -428}}, "meV_per_%_of_strain_under_uniaxial_stress": {"[1 0 0], [1 1 0], [0 1 0]": {"HSE06": -140, "DD-r²SCAN": -142, "r²SCAN": -144}}}}, {"charge": 1, "net_spin_μB": 0, "structure_in_HSE06": {"point_group_within_0.1_Å": "m", "in_words": "One Sn has 3 N at 2.12 Å, and lies 0.19 Å from a site of Ga, which in the perfect crystal has 4 neighbours at a mean 1.95 Å. One F lies between the sites, with 3 Ga at 2.01 to 2.08 Å. A site of N, which in the perfect crystal has 4 neighbours at a mean 1.95 Å, is empty, with 1 Sn at 1.76 Å and 3 Ga at 2.14 to 2.25 Å from its middle.", "nearest_atoms_Å": ["Sn 0.00 -1.40 0.55", "F 0.00 1.15 -0.49", "Ga 0.00 0.29 -2.31", "Ga -1.75 1.28 0.62", "Ga 1.75 1.28 0.63", "N 1.65 -2.57 -0.07", "N 0.00 -1.63 2.66", "N -1.65 -2.57 -0.07"]}, "Bader_charges_and_volumes_in_HSE06": "Sn +1.22 e and 18.4 Å³; F -0.86 e and 10.4 Å³", "elastic_dipole_eV": {"HSE06": [13.4, 16.5, 11.3, -1.1, 0.0, 0.0], "DD-r²SCAN": [13.7, 17.2, 11.5, -1.2, 0.0, 0.0], "r²SCAN": [13.8, 16.8, 11.6, -1.0, 0.0, 0.0]}, "relaxation_volume_Å3": {"HSE06": 11.1, "DD-r²SCAN": 10.8, "r²SCAN": 11.5}, "relaxation_volume_with_the_Fermi_level_at_the_conduction_band_Å3": {"HSE06": 17.3, "DD-r²SCAN": 16.9, "r²SCAN": 17.2}, "slopes_of_the_formation_energy": {"meV_per_%_of_biaxial_strain": {"(0 0 1)": {"HSE06": -245, "DD-r²SCAN": -253, "r²SCAN": -251}}, "meV_per_%_of_strain_under_uniaxial_stress": {"[1 0 0]": {"HSE06": -63, "DD-r²SCAN": -62, "r²SCAN": -65}, "[1 1 0], [0 1 0]": {"HSE06": -93, "DD-r²SCAN": -97, "r²SCAN": -95}}}}], "levels": [{"transition": "(+3/+1)", "notes": ["These charges' lowest forms are different centres, on unlike sites, along unlike axes or with their parts exchanged. So this level and its shifts hold only if the defect can move from one to the other."], "above_the_valence_band_eV": {"HSE06": 1.27, "DD-r²SCAN": 1.46, "r²SCAN": 0.7}, "growth_of_its_distance_from_the_valence_band_meV_per_GPa": {"HSE06": -11, "DD-r²SCAN": -11, "r²SCAN": -13}, "growth_of_its_distance_from_the_conduction_band_meV_per_GPa": {"HSE06": 50, "DD-r²SCAN": 48, "r²SCAN": 48}}], "agreement_of_the_methods": "Each of the defect's volumes and slopes has 3 methods. Of the 11 that aren't close to zero, they agree on every sign, and their range is a median 3% of the largest size. They agree on the order of the charges' volumes.", "series_in_HSE06": {"hydrostatic_pressure": {"volume_change_%": [-1.5, 0.0, 1.5], "pressure_GPa": [3.09, 0.0, -2.88], "band_gap_eV": [3.341, 3.225, 3.11], "charge_+3": {"change_in_formation_energy_meV": [274, 0, -270], "the_same_at_the_conduction_band_meV": [623, 0, -615], "mean_distance_from_Sn_to_its_3_nearest_N_Å": [1.984, 1.991, 1.999], "mean_distance_from_F_to_its_1_nearest_Sn_Å": [2.206, 2.209, 2.21]}, "charge_+1": {"change_in_formation_energy_meV": [207, 0, -205], "the_same_at_the_conduction_band_meV": [323, 0, -320], "mean_distance_from_Sn_to_its_3_nearest_N_Å": [2.107, 2.117, 2.127], "mean_distance_from_F_to_its_3_nearest_Ga_Å": [2.043, 2.055, 2.067]}, "(+3/+1)_between_different_centres_above_the_valence_band_eV": [1.233, 1.267, 1.3]}, "biaxial_strain_on_(0 0 1)": {"strain_%": [-2.0, -1.0, 0.0, 1.0, 2.0], "stress_GPa": [-9.77, -4.71, 0.0, 4.37, 8.4], "volume_change_per_unit_strain": 1.52, "band_gap_eV": [3.321, 3.282, 3.225, 3.094, 2.944], "rise_of_the_valence_top_beyond_its_mean_slope_meV": [15, 4, 0, 62, 137], "charge_+3": {"change_in_formation_energy_meV": [848, 420, 0, -236, -444], "the_same_at_the_conduction_band_meV": [1136, 591, 0, -629, -1287], "mean_distance_from_Sn_to_its_3_nearest_N_Å": [1.972, 1.981, 1.991, 2.002, 2.013], "mean_distance_from_F_to_its_1_nearest_Sn_Å": [2.205, 2.207, 2.209, 2.208, 2.205]}, "charge_+1": {"change_in_formation_energy_meV": [438, 234, 0, -196, -398], "the_same_at_the_conduction_band_meV": [534, 291, 0, -327, -679], "mean_distance_from_Sn_to_its_3_nearest_N_Å": [2.092, 2.105, 2.117, 2.128, 2.138], "mean_distance_from_F_to_its_3_nearest_Ga_Å": [2.05, 2.051, 2.055, 2.062, 2.073]}, "(+3/+1)_between_different_centres_above_the_valence_band_eV": [1.062, 1.174, 1.267, 1.287, 1.29]}, "uniaxial_stress_along_[1 0 0]_unless_another_is_named": {"strain_%": [-1.0, 0.0, 1.0], "stress_GPa": [-3.15, 0.0, 3.02], "volume_change_per_unit_strain": 0.52, "band_gap_eV": [3.206, 3.225, 3.166], "rise_of_the_valence_top_beyond_its_mean_slope_meV": [39, 0, 36], "charge_+3": {"change_in_formation_energy_meV": [254, 0, -39], "the_same_at_the_conduction_band_meV": [197, 0, -216], "mean_distance_from_Sn_to_its_3_nearest_N_Å": [1.988, 1.991, 1.995], "mean_distance_from_F_to_its_1_nearest_Sn_Å": [2.209, 2.209, 2.208]}, "charge_+1": {"direction": ["[1 0 0]", null, "[1 1 0]"], "change_in_formation_energy_meV": [99, 0, -66], "the_same_at_the_conduction_band_meV": [80, 0, -125], "mean_distance_from_Sn_to_its_3_nearest_N_Å": [2.113, 2.117, 2.12], "mean_distance_from_F_to_its_3_nearest_Ga_Å": [2.047, 2.055, 2.055]}, "(+3/+1)_between_different_centres_above_the_valence_band_eV": [1.189, 1.267, 1.254]}}, "run_times": ["HSE06 relaxation and search for lower states of the perfect supercell, in the DFT code (156 atoms): 30 s on one H200.", "HSE06 relaxation and search for lower states, in the DFT code, 2 runs (156 atoms): 30 to 41 s each on one H100.", "HSE06 relaxations and searches for lower states under strain of the perfect supercell, in the DFT code, 3 runs (156 atoms): 46 to 88 s each on one H200.", "HSE06 relaxations and searches for lower states under strain, in the DFT code, 2 runs (156 atoms): 188 to 225 s each on one H100.", "HSE06 relaxations and searches for lower states under strain of the perfect supercell, in the DFT code (156 atoms): 52 s on one H100.", "DD-r²SCAN relaxation and search for lower states of the perfect supercell, in the DFT code (156 atoms): 40 s on one H200.", "DD-r²SCAN relaxation and search for lower states, in the DFT code, 2 runs (156 atoms): 38 to 46 s each on one H100.", "r²SCAN relaxation and search for lower states of the perfect supercell, in the DFT code (156 atoms): 181 s on 8 vCPUs (AMD EPYC).", "r²SCAN relaxation and search for lower states, in the DFT code, 2 runs (156 atoms): 265 s each on 8 vCPUs (Intel Xeon)."]}